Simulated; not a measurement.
{"material": "Pm-3m Rb₃AuO(100) on Fm-3m MgS(100)", "family": "junctions of semiconductors and insulators", "design": {"substrate": "MgS", "film": "Rb3AuO", "fit": 1}, "method": "One abrupt interface between two stoichiometric slabs in vacuum, at 0 K, with the film strained to the substrate. Indices are on the axes of each space group's standard setting. Each crystal was relaxed beforehand in r²SCAN+rVV10 in VASP. The learned potential PET-MAD ranked its faces and endings, and with D3 chose the arrangement, and but for magnetic metals and some other magnets set the film's thinning and inner displacements and each slab's far face, which DFT holds as they are. r²SCAN+rVV10 in our DFT code (PAW, 480 eV, dipole correction) relaxed up to 6 Å on each side of the interface, and the same atoms of each slab alone, for up to three pairs of endings. The values are those of the pair with the highest work of separation less the cost of its two cuts, which is the potential's less what the bare slabs gain in DFT. Band edges are those of the unstrained bulk crystals in HSE06, plus any spin–orbit shift from r²SCAN in VASP, lined up by the atoms' potentials in each slab's middle, and followed to the interface along any field there.", "check_against_measurements": {"summary": "The valence offsets were compared with published measurements on 103 pairs, whatever face was measured, and the conduction offsets on 40, many of them derived from measured gaps. They were 0.91 and 0.93 eV off (root mean square). Half of the valence offsets were within 0.38 eV, but 19 missed by over 1 eV, and the worst by 3.9 eV. Sorted afterwards, those with a face that is said to be made neutral by a partly filled plane, or with a warning of a field, did no better than predicting no change, and those with a gap of over 6 eV were about 1.2 eV off. The work and the dipole are unchecked. About a fifth of the library was added after this comparison: most of its magnets, ordered alloys and semimetals, every crystal of over 24 atoms, and those with Pr, Nd or a noble gas.", "properties": {"valence offset": {"bar": "missed, with a mean error in a change of 0.92 eV, against a bar of 0.35 and 1.76 for predicting no change", "least_change_taken_as_resolved": "0.95 eV"}, "conduction offset": {"bar": "missed, with a mean error in a change of 0.70 eV, against a bar of 0.35 and 1.42 for predicting no change", "least_change_taken_as_resolved": "0.95 eV"}}}, "warnings": ["Nothing tests how far the two crystals would react in time, or whether this interface could be grown. Other faces, endings or oxygen contents can give very different values."], "caution": "Some of these results are doubtful; see the notes after them.", "substrate": {"formula": "MgS", "space_group": "Fm-3m", "lattice_lengths_A": [5.18, 5.18, 5.18], "face": "(100)", "cells_in_the_ending": 1, "outer_planes_before_relaxing": "MgS, MgS at 2.6 Å", "on_the_relaxed_bare_face": "each element's outermost atom lies at a depth of 0.0 Å for S and 0.2 Å for Mg", "hse06_gap_eV": 3.83, "r2scan_rvv10_gap_without_spin_orbit_coupling_eV": 3.46, "spin_orbit_coupling_included": false, "bare_ionisation_energy_eV": 5.99, "bare_electron_affinity_eV": 2.16}, "film": {"formula": "Rb3AuO", "space_group": "Pm-3m", "lattice_lengths_A": [5.462, 5.462, 5.462], "face": "(100)", "cells_in_the_ending": 2, "outer_planes_before_relaxing": "Rb₂O, Rb₂Au₂ at 2.7 Å", "on_the_relaxed_bare_face": "each element's outermost atom lies at a depth of 0.0 Å for Rb, 0.3 Å for O and 2.8 Å for Au", "note": "The lattice lengths are the unstrained crystal's, and the bare levels the strained film's.", "hse06_gap_eV": 0.97, "r2scan_rvv10_gap_without_spin_orbit_coupling_eV": 0.21, "spin_orbit_coupling_included": true, "bare_ionisation_energy_eV": 2.78, "bare_electron_affinity_eV": 1.81}, "fit": "4 cells of Rb₃AuO(100) on 9 of MgS(100), with [010] along [011], in 120.8 Å² and 226 atoms; the film is strained by +0.6% and +0.6% in the plane and +0.0% along its normal", "values": {"valence_offset_eV": 0.81, "conduction_offset_eV": -2.05, "work_of_separation_J_per_m2": 0.66, "shortest_distance_across_A": 1.89, "interface_dipole_eV": -2.4, "alignment": "straddling (type I), with the lower conduction edge in Rb₃AuO and the higher valence edge in Rb₃AuO"}, "standard_errors": {}, "definitions": {"valence_offset_eV": "The film's valence edge less the substrate's.", "conduction_offset_eV": "The film's conduction edge less the substrate's.", "work_of_separation_J_per_m2": "The energy to part the interface into two relaxed slabs, with the film still strained.", "shortest_distance_across_A": "The shortest distance between an atom of the substrate and one of the film.", "interface_dipole_eV": "How far joining raises the film's levels against the substrate's, from where a common vacuum level puts them."}, "search": ["the learned potential PET-MAD, with D3's dispersion, relaxed 32 placings of 2 pairs of endings, and has a work of separation of 0.67 J/m² for this one", "MgS ends, before relaxing and in one cell of its face, in MgS, MgS at 2.6 Å", "Rb₃AuO(100) is made neutral by a partly filled outer plane, and ends, before relaxing and in 2 cells of its face, in Rb₂O, Rb₂Au₂ at 2.7 Å"], "other_endings": ["in the same DFT with Rb₃AuO ending in RbAu, Rb₄O₂ at 2.7 Å, which ranks 0.40 J/m² behind: valence offset +2.69 eV, conduction offset −0.17 eV, dipole −0.49 eV and work of separation 0.24 J/m², with a bare ionisation energy of 2.81 eV for Rb₃AuO and Au–Mg nearest across (its joined cell's furthest atom, of Rb, moved 0.92 Å)"], "bonding": "shortest distance across 1.89 Å (O–Mg, the film's atom first); contacts within 1.17 times their covalent radii and 0.7 Å of both atoms' shortest: O–Mg 1.7 per nm² at 1.89–1.91 Å, Rb–S 5.0 per nm² at 3.10–3.73 Å, Rb–Mg 2.5 per nm² at 3.30–3.52 Å", "structure": {"cell_A": [[10.989, 0.0, 0.0], [0.0, 10.989, 0.0], [0.0, 0.0, 60.48]], "symbols": "Mg S Mg S Mg S Mg S Mg S Mg S Mg S Mg S Mg S Mg S Mg S Mg S Mg S Mg S Mg S Mg S Mg S Mg S Mg S Mg S Mg S Mg S Mg S Mg S Mg S Mg S Mg S Mg S Mg S Mg S Mg S Mg S Mg S Mg S Mg S Mg S Mg S Mg S Mg S Mg S Mg S Mg S Mg S Mg S Mg S Mg S Mg S Mg S Mg S Mg S Mg S Mg S Mg S Mg S Mg S Mg S Mg S Mg S Mg S Mg S Mg S Mg S Mg S Rb Rb O Rb Au Rb Au Rb Rb O Rb Rb O Rb Au Rb Au Rb Rb O Rb Rb O Rb Au Rb Au Rb Rb O Rb Rb O Rb Au Rb Au Rb Rb O Rb Rb O Rb Au Rb Au Rb Rb O Rb Rb O Rb Au Rb Au Rb Rb O Rb Rb O Rb Au Rb Au Rb Rb O Rb Rb O Rb Au Rb Au Rb Rb O Rb Rb O Rb Au Rb Au Rb Rb O Rb Rb O Rb Au Rb Au Rb Rb O", "substrate_atoms": 126, "positions_from_the_learned_potential_A": [[3.66, 3.66, 7.7], [1.83, 1.83, 7.52], [1.83, 1.83, 10.13], [10.99, 3.66, 10.21], [0.0, 0.0, 12.77], [1.83, 1.83, 12.77], [1.83, 1.83, 15.36], [3.66, 10.99, 15.36], [0.0, 0.0, 17.95], [1.83, 1.83, 17.95], [1.86, 1.88, 20.57], [0.0, 0.0, 20.53], [0.0, 10.99, 23.0], [1.8, 1.8, 23.2], [3.66, 7.32, 7.7], [1.83, 5.49, 7.52], [1.83, 5.49, 10.13], [10.99, 7.32, 10.21], [0.0, 3.66, 12.77], [1.83, 5.49, 12.77], [1.83, 5.49, 15.36], [3.66, 3.66, 15.36], [0.0, 3.66, 17.95], [1.83, 5.49, 17.95], [1.93, 5.49, 20.68], [10.98, 3.68, 20.5], [10.96, 3.72, 22.92], [1.71, 5.51, 23.36], [3.66, 10.99, 7.7], [1.83, 9.15, 7.52], [1.83, 9.16, 10.13], [10.99, 10.99, 10.21], [0.0, 7.33, 12.77], [1.83, 9.16, 12.77], [1.83, 9.16, 15.36], [3.66, 7.33, 15.36], [0.0, 7.33, 17.95], [1.83, 9.16, 17.95], [1.86, 9.12, 20.59], [10.99, 7.32, 20.49], [10.96, 7.3, 22.91], [1.82, 9.21, 23.23], [7.32, 3.66, 7.7], [5.49, 1.83, 7.52], [5.49, 1.83, 10.13], [3.66, 3.66, 10.21], [3.66, 0.0, 12.77], [5.49, 1.83, 12.77], [5.49, 1.83, 15.36], [7.33, 0.0, 15.36], [3.66, 0.0, 17.95], [5.49, 1.83, 17.95], [5.47, 1.88, 20.6], [3.66, 0.0, 20.45], [3.64, 0.04, 22.84], [5.54, 1.75, 23.24], [7.32, 7.32, 7.7], [5.49, 5.49, 7.52], [5.49, 5.49, 10.13], [3.66, 7.32, 10.21], [3.66, 3.66, 12.77], [5.49, 5.49, 12.77], [5.49, 5.49, 15.36], [7.33, 3.66, 15.36], [3.66, 3.66, 17.95], [5.49, 5.49, 17.95], [5.4, 5.49, 20.62], [3.66, 3.65, 20.54], [3.74, 3.48, 23.92], [5.52, 5.49, 23.19], [7.32, 10.99, 7.7], [5.49, 9.15, 7.52], [5.49, 9.16, 10.13], [3.66, 10.99, 10.21], [3.66, 7.33, 12.77], [5.49, 9.16, 12.77], [5.49, 9.16, 15.36], [7.33, 7.33, 15.36], [3.66, 7.33, 17.95], [5.49, 9.16, 17.95], [5.47, 9.12, 20.58], [3.66, 7.34, 20.55], [3.76, 7.43, 23.84], [5.55, 9.22, 23.17], [10.99, 3.66, 7.7], [9.16, 1.83, 7.52], [9.16, 1.83, 10.13], [7.33, 3.66, 10.21], [7.33, 0.0, 12.77], [9.16, 1.83, 12.77], [9.16, 1.83, 15.36], [10.99, 10.99, 15.36], [7.33, 0.0, 17.95], [9.16, 1.83, 17.95], [9.16, 1.83, 20.57], [7.34, 0.0, 20.52], [7.38, 10.99, 23.0], [9.19, 1.86, 23.31], [10.99, 7.32, 7.7], [9.16, 5.49, 7.52], [9.16, 5.49, 10.13], [7.33, 7.32, 10.21], [7.33, 3.66, 12.77], [9.16, 5.49, 12.77], [9.16, 5.49, 15.36], [10.99, 3.66, 15.36], [7.33, 3.66, 17.95], [9.16, 5.49, 17.95], [9.14, 5.5, 20.57], [7.33, 3.66, 20.53], [7.3, 3.66, 23.0], [9.13, 5.5, 23.25], [10.99, 10.99, 7.7], [9.16, 9.15, 7.52], [9.16, 9.16, 10.13], [7.33, 10.99, 10.21], [7.33, 7.33, 12.77], [9.16, 9.16, 12.77], [9.16, 9.16, 15.36], [10.99, 7.33, 15.36], [7.33, 7.33, 17.95], [9.16, 9.16, 17.95], [9.16, 9.16, 20.57], [7.33, 7.32, 20.52], [7.31, 7.32, 22.99], [9.18, 9.13, 23.31], [6.75, 2.5, 52.44], [9.9, 5.25, 52.96], [9.18, 2.5, 52.64], [10.08, 2.52, 50.17], [6.28, 5.25, 50.14], [3.56, 2.51, 50.1], [1.23, 5.26, 49.78], [6.6, 2.51, 47.67], [9.19, 5.26, 47.59], [9.33, 2.51, 47.52], [1.07, 2.5, 47.19], [3.9, 5.25, 47.38], [3.81, 2.51, 47.56], [9.33, 2.5, 44.77], [6.58, 5.25, 44.77], [3.83, 2.5, 44.77], [1.08, 5.25, 44.77], [6.58, 2.5, 42.04], [9.33, 5.25, 42.04], [9.33, 2.5, 42.04], [1.08, 2.5, 42.04], [3.83, 5.25, 42.04], [3.83, 2.5, 42.04], [9.33, 2.5, 39.31], [6.58, 5.25, 39.31], [3.83, 2.5, 39.31], [1.08, 5.25, 39.31], [6.58, 2.5, 36.58], [9.33, 5.25, 36.58], [9.33, 2.5, 36.58], [1.08, 2.5, 36.58], [3.83, 5.25, 36.58], [3.83, 2.5, 36.58], [9.33, 2.5, 33.85], [6.58, 5.25, 33.85], [3.83, 2.5, 33.85], [1.08, 5.25, 33.85], [6.56, 2.46, 31.36], [9.41, 5.25, 31.3], [9.3, 2.48, 31.0], [1.11, 2.49, 31.01], [3.73, 5.23, 31.19], [3.84, 2.5, 31.07], [9.04, 2.5, 28.43], [6.72, 5.27, 29.19], [4.25, 2.49, 28.27], [0.87, 5.35, 28.79], [1.19, 3.07, 26.13], [5.24, 5.46, 26.26], [3.67, 3.38, 25.81], [6.75, 8.0, 52.44], [9.9, 10.75, 52.96], [9.18, 7.99, 52.64], [10.08, 8.01, 50.17], [6.28, 10.75, 50.14], [3.56, 8.0, 50.1], [1.23, 10.76, 49.78], [6.6, 8.0, 47.67], [9.19, 10.75, 47.59], [9.33, 8.01, 47.52], [1.07, 8.0, 47.19], [3.9, 10.75, 47.38], [3.81, 8.0, 47.56], [9.33, 8.0, 44.77], [6.58, 10.75, 44.77], [3.83, 8.0, 44.77], [1.08, 10.75, 44.77], [6.58, 8.0, 42.04], [9.33, 10.75, 42.04], [9.33, 8.0, 42.04], [1.08, 8.0, 42.04], [3.83, 10.75, 42.04], [3.83, 8.0, 42.04], [9.33, 8.0, 39.31], [6.58, 10.75, 39.31], [3.83, 8.0, 39.31], [1.08, 10.75, 39.31], [6.58, 8.0, 36.58], [9.33, 10.75, 36.58], [9.33, 8.0, 36.58], [1.08, 8.0, 36.58], [3.83, 10.75, 36.58], [3.83, 8.0, 36.58], [9.33, 8.0, 33.85], [6.58, 10.75, 33.85], [3.83, 8.0, 33.85], [1.08, 10.75, 33.85], [6.57, 8.02, 31.38], [9.42, 10.75, 31.15], [9.31, 8.02, 31.03], [1.09, 8.05, 31.11], [3.78, 10.75, 31.1], [3.82, 7.99, 31.15], [9.11, 7.99, 28.45], [6.57, 10.66, 28.82], [4.06, 7.87, 28.5], [1.21, 10.73, 28.47], [1.21, 7.53, 26.06], [4.35, 10.3, 25.96], [3.76, 7.68, 25.74]], "relaxed_positions_A": [[3.66, 3.66, 7.7], [1.83, 1.83, 7.52], [1.83, 1.83, 10.13], [10.99, 3.66, 10.21], [0.0, 0.0, 12.77], [1.83, 1.83, 12.77], [1.83, 1.83, 15.36], [3.66, 10.99, 15.36], [0.0, 0.0, 17.95], [1.83, 1.83, 17.95], [1.86, 1.88, 20.57], [0.0, 0.0, 20.54], [0.0, 10.99, 23.02], [1.8, 1.81, 23.22], [3.66, 7.32, 7.7], [1.83, 5.49, 7.52], [1.83, 5.49, 10.13], [10.99, 7.32, 10.21], [0.0, 3.66, 12.77], [1.83, 5.49, 12.77], [1.83, 5.49, 15.36], [3.66, 3.66, 15.36], [0.0, 3.66, 17.95], [1.83, 5.49, 17.95], [1.93, 5.5, 20.69], [10.98, 3.68, 20.51], [10.97, 3.72, 22.94], [1.71, 5.52, 23.39], [3.66, 10.99, 7.7], [1.83, 9.15, 7.52], [1.83, 9.16, 10.13], [10.99, 10.99, 10.21], [0.0, 7.33, 12.77], [1.83, 9.16, 12.77], [1.83, 9.16, 15.36], [3.66, 7.33, 15.36], [0.0, 7.33, 17.95], [1.83, 9.16, 17.95], [1.86, 9.12, 20.59], [10.98, 7.32, 20.51], [10.97, 7.3, 22.92], [1.82, 9.22, 23.25], [7.32, 3.66, 7.7], [5.49, 1.83, 7.52], [5.49, 1.83, 10.13], [3.66, 3.66, 10.21], [3.66, 0.0, 12.77], [5.49, 1.83, 12.77], [5.49, 1.83, 15.36], [7.33, 0.0, 15.36], [3.66, 0.0, 17.95], [5.49, 1.83, 17.95], [5.47, 1.87, 20.6], [3.66, 0.0, 20.46], [3.63, 0.04, 22.85], [5.54, 1.75, 23.25], [7.32, 7.32, 7.7], [5.49, 5.49, 7.52], [5.49, 5.49, 10.13], [3.66, 7.32, 10.21], [3.66, 3.66, 12.77], [5.49, 5.49, 12.77], [5.49, 5.49, 15.36], [7.33, 3.66, 15.36], [3.66, 3.66, 17.95], [5.49, 5.49, 17.95], [5.4, 5.49, 20.63], [3.66, 3.65, 20.55], [3.75, 3.48, 23.95], [5.52, 5.48, 23.22], [7.32, 10.99, 7.7], [5.49, 9.15, 7.52], [5.49, 9.16, 10.13], [3.66, 10.99, 10.21], [3.66, 7.33, 12.77], [5.49, 9.16, 12.77], [5.49, 9.16, 15.36], [7.33, 7.33, 15.36], [3.66, 7.33, 17.95], [5.49, 9.16, 17.95], [5.47, 9.12, 20.58], [3.66, 7.34, 20.56], [3.76, 7.42, 23.87], [5.55, 9.22, 23.18], [10.99, 3.66, 7.7], [9.16, 1.83, 7.52], [9.16, 1.83, 10.13], [7.33, 3.66, 10.21], [7.33, 0.0, 12.77], [9.16, 1.83, 12.77], [9.16, 1.83, 15.36], [10.99, 10.99, 15.36], [7.33, 0.0, 17.95], [9.16, 1.83, 17.95], [9.16, 1.83, 20.56], [7.35, 0.01, 20.53], [7.37, 10.99, 23.01], [9.18, 1.86, 23.33], [10.99, 7.32, 7.7], [9.16, 5.49, 7.52], [9.16, 5.49, 10.13], [7.33, 7.32, 10.21], [7.33, 3.66, 12.77], [9.16, 5.49, 12.77], [9.16, 5.49, 15.36], [10.99, 3.66, 15.36], [7.33, 3.66, 17.95], [9.16, 5.49, 17.95], [9.14, 5.5, 20.56], [7.33, 3.66, 20.54], [7.3, 3.66, 23.0], [9.12, 5.5, 23.28], [10.99, 10.99, 7.7], [9.16, 9.15, 7.52], [9.16, 9.16, 10.13], [7.33, 10.99, 10.21], [7.33, 7.33, 12.77], [9.16, 9.16, 12.77], [9.16, 9.16, 15.36], [10.99, 7.33, 15.36], [7.33, 7.33, 17.95], [9.16, 9.16, 17.95], [9.16, 9.16, 20.56], [7.34, 7.33, 20.53], [7.3, 7.32, 22.99], [9.18, 9.13, 23.32], [6.75, 2.5, 52.42], [9.89, 5.25, 52.94], [9.17, 2.49, 52.62], [10.07, 2.51, 50.16], [6.28, 5.25, 50.12], [3.56, 2.5, 50.08], [1.22, 5.26, 49.76], [6.6, 2.5, 47.65], [9.19, 5.25, 47.57], [9.32, 2.51, 47.5], [1.07, 2.5, 47.17], [3.89, 5.25, 47.36], [3.8, 2.5, 47.54], [9.32, 2.5, 44.75], [6.57, 5.25, 44.75], [3.83, 2.5, 44.75], [1.08, 5.25, 44.75], [6.57, 2.5, 42.02], [9.32, 5.25, 42.02], [9.32, 2.5, 42.02], [1.08, 2.5, 42.02], [3.83, 5.25, 42.02], [3.83, 2.5, 42.02], [9.32, 2.5, 39.29], [6.57, 5.25, 39.29], [3.83, 2.5, 39.29], [1.08, 5.25, 39.29], [6.57, 2.5, 36.56], [9.32, 5.25, 36.56], [9.32, 2.5, 36.56], [1.08, 2.5, 36.56], [3.83, 5.25, 36.56], [3.83, 2.5, 36.56], [9.32, 2.5, 33.83], [6.57, 5.25, 33.83], [3.83, 2.5, 33.83], [1.08, 5.25, 33.83], [6.56, 2.46, 31.35], [9.41, 5.25, 31.3], [9.3, 2.49, 31.01], [1.1, 2.48, 30.96], [3.73, 5.22, 31.17], [3.83, 2.5, 31.07], [9.01, 2.52, 28.43], [6.72, 5.25, 29.24], [4.28, 2.48, 28.3], [0.89, 5.35, 28.82], [1.21, 3.08, 26.18], [5.23, 5.47, 26.31], [3.68, 3.39, 25.84], [6.75, 7.99, 52.42], [9.89, 10.74, 52.94], [9.17, 7.99, 52.62], [10.07, 8.01, 50.16], [6.28, 10.74, 50.12], [3.56, 8.0, 50.08], [1.22, 10.75, 49.76], [6.6, 8.0, 47.65], [9.19, 10.75, 47.57], [9.32, 8.0, 47.5], [1.07, 7.99, 47.17], [3.89, 10.74, 47.36], [3.8, 8.0, 47.54], [9.32, 7.99, 44.75], [6.57, 10.74, 44.75], [3.83, 7.99, 44.75], [1.08, 10.74, 44.75], [6.57, 7.99, 42.02], [9.32, 10.74, 42.02], [9.32, 7.99, 42.02], [1.08, 7.99, 42.02], [3.83, 10.74, 42.02], [3.83, 7.99, 42.02], [9.32, 7.99, 39.29], [6.57, 10.74, 39.29], [3.83, 7.99, 39.29], [1.08, 10.74, 39.29], [6.57, 7.99, 36.56], [9.32, 10.74, 36.56], [9.32, 7.99, 36.56], [1.08, 7.99, 36.56], [3.83, 10.74, 36.56], [3.83, 7.99, 36.56], [9.32, 7.99, 33.83], [6.57, 10.74, 33.83], [3.83, 7.99, 33.83], [1.08, 10.74, 33.83], [6.56, 8.03, 31.37], [9.41, 10.75, 31.13], [9.3, 8.01, 31.04], [1.08, 8.05, 31.09], [3.77, 10.75, 31.08], [3.81, 7.99, 31.15], [9.06, 7.96, 28.46], [6.57, 10.66, 28.85], [4.07, 7.87, 28.52], [1.22, 10.71, 28.49], [1.22, 7.55, 26.11], [4.35, 10.31, 25.98], [3.76, 7.68, 25.76]], "largest_force_eV_per_A": 0.033}, "notes_on_the_results": {"known_limit": "Our DFT code often warns that a k-mesh, which is shifted off Γ, lacks the crystal's symmetry. For 107 bulk crystals with that warning, the HSE06 gaps were within 0.1 eV of VASP's. Its effect on the slabs is untested. ", "warnings": ["Rb₃AuO's bare levels, and so the dipole, are those of its partly filled plane, and may be far from a real surface's. So may the line-up, where the crystals hardly bond.", "The joined cell has rearranged, moving an atom of Rb in Rb₃AuO by 1.6 Å, and another search could end elsewhere.", "The crystals have begun to react or mix, and the values include that. These atoms have lost at least half of their shortest bonds to their own crystal, and are bonded to the other: 1 Rb of Rb₃AuO (from O to S)."]}, "run_times": ["structure search with the learned potential PET-MAD and D3 (226 atoms): 348 s on 16 vCPUs (AMD EPYC).", "r²SCAN+rVV10 potentials and edges of a bulk crystal in our DFT code, 2 runs (2 to 5 atoms): 3 to 10 s each on 16 vCPUs (AMD EPYC, Intel Xeon).", "HSE06 band edges of a bulk crystal in our DFT code, 2 runs (2 to 5 atoms): 4 to 9 s each on 16 vCPUs (AMD EPYC).", "r²SCAN+rVV10 relaxation of a slab in our DFT code, 5 runs (100 to 226 atoms): 46 to 1,114 s each on 16 vCPUs (AMD EPYC).", "r²SCAN+rVV10 single point of a slab in our DFT code, 5 runs (100 to 226 atoms): 38 to 835 s each on 16 vCPUs (AMD EPYC, Intel Xeon)."]}